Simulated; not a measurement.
{"series": "W clusters on monolayer 1T-PtSe₂", "what_changes": "the number of atoms", "about": "These values are gathered from the members' own records, and the series may have further members that aren't given here. A pair of members is compared in the methods that have both. The methods disagree on it if two put it in opposite orders, each by more than any stated margin, and it's otherwise too close to tell if one is within that margin. Signs are counted likewise. A percentage is null where the mean size is within the margin. Agreement between methods doesn't show that they're right.", "quantities": [{"quantity": "heaped less flat, for the whole cluster (positive if flat is lower), in eV", "methods_and_checks": ["Slab DFT in our DFT code, on the lowest flat and heaped clusters that a search with learned potentials and DFT found. Each semilocal method relaxed those, and any hybrid's or VASP's values are single points. A positive binding is a gain. One that breaks or much stretches a bond of the slab counts as reacted, and is used only where no other was found, or where most clusters react. A cluster is heaped if an atom sits on top of others, or stands over 1.2 Å above one and clearly further from the slab, so an upright one counts. Any other is called flat, and can be tilted, puckered or even three-dimensional. Either may be a saddle. This method missed our own marks against measurements. In r²SCAN+rVV10, dimers' binding on metals had a median error of 47% (0.09 eV; always guessing the measured median gives 34%), too strong in 6 of 14, with the right sign in 10 of 11 changes over 0.1 eV. Lone atoms' binding, nearly all on metals, had a median error of 26% (0.53 eV; always guessing the measured median gives 15%), too strong in 21 of 26, with the right sign in 48 of 62 changes over 0.1 eV. Whether the flat cluster of six is the lower gave the observed wetting in 50 of 59 pairs, and wrongly said 'wets' in 9 and 'does not wet' in 0, while guessing that metals alone are wetted gets 50. No nitride, silica or passivated face was among these. The search can miss a form's lowest cluster, and the slab, its mesh or a sheet's cell can be too small. A search of twice the effort from another seed, on 25 random pairs whose surface mostly stays intact, ended over 0.1 eV lower for 8 of 129 structures and as much higher for 1 (by at most 1.2 eV, or 11% of that one's binding against free atoms). It found 6 forms that the first hadn't, and missed 3. With a denser mesh (and a metal one layer thicker) or a wider sheet, the binding per atom of 12 clusters of four against free atoms moved by at most 0.09 eV (2%). Heaped less flat moved by at most 0.11 eV (10% of its mean size), but for one case whose new search missed the lowest heap, by 2.0 eV."], "members": [{"member": "2 atoms", "note": "Its flat form's atoms differ in height by 1.6 Å, so that form isn't a level layer. A reacted structure lies 5.7 eV lower in r²SCAN+rVV10. Its own record lists doubts.", "r²SCAN+rVV10": 0.5, "PBEsol": 0.45, "rev-vdW-DF2": 0.38, "HSE06+D3(BJ)": 0.79}, {"member": "4 atoms", "note": "Its flat form's atoms differ in height by 1.2 Å, so that form isn't a level layer. A reacted structure lies 8.0 eV lower in r²SCAN+rVV10. Its own record lists doubts.", "r²SCAN+rVV10": -0.75, "PBEsol": -0.84, "rev-vdW-DF2": -0.73, "HSE06+D3(BJ)": -0.48}, {"member": "5 atoms", "note": "Its flat form's atoms differ in height by 1.3 Å, so that form isn't a level layer. A reacted structure lies 9.4 eV lower in r²SCAN+rVV10. Its own record lists doubts.", "r²SCAN+rVV10": -1.97}, {"member": "6 atoms", "note": "Its flat form's atoms differ in height by 1.0 Å, so that form isn't a level layer. A reacted structure lies 10.3 eV lower in r²SCAN+rVV10. Its own record lists doubts.", "r²SCAN+rVV10": -3.25, "PBEsol": -3.43, "rev-vdW-DF2": -3.02, "HSE06+D3(BJ)": -2.78}], "agreement": {"margin": 0.05, "all methods": {"on_each_member's_sign": {"agree": 3, "disagree": 0}, "on_each_pair's_order": {"agree": 3, "disagree": 0}}, "PBEsol against r²SCAN+rVV10": {"on_each_member's_sign": {"agree": 3, "disagree": 0}, "on_each_pair's_order": {"agree": 3, "disagree": 0}, "mean_difference": -0.107, "mean_absolute_difference_as_percent_of_the_mean_size": 7.1, "mean_absolute_difference_in_changes_between_members_as_percent_of_their_mean_size": 3.5}, "rev-vdW-DF2 against r²SCAN+rVV10": {"on_each_member's_sign": {"agree": 3, "disagree": 0}, "on_each_pair's_order": {"agree": 3, "disagree": 0}, "mean_difference": 0.0433, "mean_absolute_difference_as_percent_of_the_mean_size": 8.2, "mean_absolute_difference_in_changes_between_members_as_percent_of_their_mean_size": 9.3}, "HSE06+D3(BJ) against r²SCAN+rVV10": {"on_each_member's_sign": {"agree": 3, "disagree": 0}, "on_each_pair's_order": {"agree": 3, "disagree": 0}, "mean_difference": 0.343, "mean_absolute_difference_as_percent_of_the_mean_size": 22.9, "mean_absolute_difference_in_changes_between_members_as_percent_of_their_mean_size": 5.3}}}, {"quantity": "binding of the last atom, against a lone adatom, in eV", "methods_and_checks": ["Slab DFT in our DFT code, on the lowest flat and heaped clusters that a search with learned potentials and DFT found. Each semilocal method relaxed those, and any hybrid's or VASP's values are single points. A positive binding is a gain. One that breaks or much stretches a bond of the slab counts as reacted, and is used only where no other was found, or where most clusters react. A cluster is heaped if an atom sits on top of others, or stands over 1.2 Å above one and clearly further from the slab, so an upright one counts. Any other is called flat, and can be tilted, puckered or even three-dimensional. Either may be a saddle. This method missed our own marks against measurements. In r²SCAN+rVV10, dimers' binding on metals had a median error of 47% (0.09 eV; always guessing the measured median gives 34%), too strong in 6 of 14, with the right sign in 10 of 11 changes over 0.1 eV. Lone atoms' binding, nearly all on metals, had a median error of 26% (0.53 eV; always guessing the measured median gives 15%), too strong in 21 of 26, with the right sign in 48 of 62 changes over 0.1 eV. Whether the flat cluster of six is the lower gave the observed wetting in 50 of 59 pairs, and wrongly said 'wets' in 9 and 'does not wet' in 0, while guessing that metals alone are wetted gets 50. No nitride, silica or passivated face was among these. The search can miss a form's lowest cluster, and the slab, its mesh or a sheet's cell can be too small. A search of twice the effort from another seed, on 25 random pairs whose surface mostly stays intact, ended over 0.1 eV lower for 8 of 129 structures and as much higher for 1 (by at most 1.2 eV, or 11% of that one's binding against free atoms). It found 6 forms that the first hadn't, and missed 3. With a denser mesh (and a metal one layer thicker) or a wider sheet, the binding per atom of 12 clusters of four against free atoms moved by at most 0.09 eV (2%). Heaped less flat moved by at most 0.11 eV (10% of its mean size), but for one case whose new search missed the lowest heap, by 2.0 eV."], "members": [{"member": "2 atoms", "note": "The lone adatom has reacted with the surface and this cluster hasn't, so its bindings against lone adatoms include the cost of undoing that, and don't say how atoms bind when they meet on the intact surface. Its flat form's atoms differ in height by 1.6 Å, so that form isn't a level layer. A reacted structure lies 5.7 eV lower in r²SCAN+rVV10. Its own record lists doubts.", "r²SCAN+rVV10": -6.3, "PBEsol": -5.94, "rev-vdW-DF2": -6.03, "HSE06+D3(BJ)": -5.87}, {"member": "3 atoms", "note": "The lone adatom has reacted with the surface and this cluster hasn't, so its bindings against lone adatoms include the cost of undoing that, and don't say how atoms bind when they meet on the intact surface. Its flat form's atoms differ in height by 1.7 Å, so that form isn't a level layer. A reacted structure lies 7.5 eV lower in r²SCAN+rVV10. Its own record lists doubts.", "r²SCAN+rVV10": -0.53, "rev-vdW-DF2": -0.16}, {"member": "4 atoms", "note": "The lone adatom has reacted with the surface and this cluster hasn't, so its bindings against lone adatoms include the cost of undoing that, and don't say how atoms bind when they meet on the intact surface. Its flat form's atoms differ in height by 1.2 Å, so that form isn't a level layer. A reacted structure lies 8.0 eV lower in r²SCAN+rVV10. Its own record lists doubts.", "r²SCAN+rVV10": -0.71, "rev-vdW-DF2": -0.54}, {"member": "5 atoms", "note": "The lone adatom has reacted with the surface and this cluster hasn't, so its bindings against lone adatoms include the cost of undoing that, and don't say how atoms bind when they meet on the intact surface. Its flat form's atoms differ in height by 1.3 Å, so that form isn't a level layer. A reacted structure lies 9.4 eV lower in r²SCAN+rVV10. Its own record lists doubts.", "r²SCAN+rVV10": -0.49}, {"member": "6 atoms", "note": "The lone adatom has reacted with the surface and this cluster hasn't, so its bindings against lone adatoms include the cost of undoing that, and don't say how atoms bind when they meet on the intact surface. Its flat form's atoms differ in height by 1.0 Å, so that form isn't a level layer. A reacted structure lies 10.3 eV lower in r²SCAN+rVV10. Its own record lists doubts.", "r²SCAN+rVV10": 0.23}], "agreement": {"margin": 0.05, "all methods": {"on_each_member's_sign": {"agree": 3, "disagree": 0}, "on_each_pair's_order": {"agree": 3, "disagree": 0}}, "rev-vdW-DF2 against r²SCAN+rVV10": {"on_each_member's_sign": {"agree": 3, "disagree": 0}, "on_each_pair's_order": {"agree": 3, "disagree": 0}, "mean_difference": 0.27, "mean_absolute_difference_as_percent_of_the_mean_size": 10.7, "mean_absolute_difference_in_changes_between_members_as_percent_of_their_mean_size": 3.5}}}, {"quantity": "energy per atom over the bulk metal, in eV", "methods_and_checks": ["Slab DFT in our DFT code, on the lowest flat and heaped clusters that a search with learned potentials and DFT found. Each semilocal method relaxed those, and any hybrid's or VASP's values are single points. A positive binding is a gain. One that breaks or much stretches a bond of the slab counts as reacted, and is used only where no other was found, or where most clusters react. A cluster is heaped if an atom sits on top of others, or stands over 1.2 Å above one and clearly further from the slab, so an upright one counts. Any other is called flat, and can be tilted, puckered or even three-dimensional. Either may be a saddle. This method missed our own marks against measurements. In r²SCAN+rVV10, dimers' binding on metals had a median error of 47% (0.09 eV; always guessing the measured median gives 34%), too strong in 6 of 14, with the right sign in 10 of 11 changes over 0.1 eV. Lone atoms' binding, nearly all on metals, had a median error of 26% (0.53 eV; always guessing the measured median gives 15%), too strong in 21 of 26, with the right sign in 48 of 62 changes over 0.1 eV. Whether the flat cluster of six is the lower gave the observed wetting in 50 of 59 pairs, and wrongly said 'wets' in 9 and 'does not wet' in 0, while guessing that metals alone are wetted gets 50. No nitride, silica or passivated face was among these. The search can miss a form's lowest cluster, and the slab, its mesh or a sheet's cell can be too small. A search of twice the effort from another seed, on 25 random pairs whose surface mostly stays intact, ended over 0.1 eV lower for 8 of 129 structures and as much higher for 1 (by at most 1.2 eV, or 11% of that one's binding against free atoms). It found 6 forms that the first hadn't, and missed 3. With a denser mesh (and a metal one layer thicker) or a wider sheet, the binding per atom of 12 clusters of four against free atoms moved by at most 0.09 eV (2%). Heaped less flat moved by at most 0.11 eV (10% of its mean size), but for one case whose new search missed the lowest heap, by 2.0 eV."], "members": [{"member": "2 atoms", "note": "Its flat form's atoms differ in height by 1.6 Å, so that form isn't a level layer. A reacted structure lies 5.7 eV lower in r²SCAN+rVV10. Its own record lists doubts.", "r²SCAN+rVV10": 4.95, "PBEsol": 4.92, "rev-vdW-DF2": 4.69}, {"member": "3 atoms", "note": "Its flat form's atoms differ in height by 1.7 Å, so that form isn't a level layer. A reacted structure lies 7.5 eV lower in r²SCAN+rVV10. Its own record lists doubts.", "r²SCAN+rVV10": 4.08, "rev-vdW-DF2": 3.74}, {"member": "4 atoms", "note": "Its flat form's atoms differ in height by 1.2 Å, so that form isn't a level layer. A reacted structure lies 8.0 eV lower in r²SCAN+rVV10. Its own record lists doubts.", "r²SCAN+rVV10": 3.68, "PBEsol": 3.49, "rev-vdW-DF2": 3.36}, {"member": "5 atoms", "note": "Its flat form's atoms differ in height by 1.3 Å, so that form isn't a level layer. A reacted structure lies 9.4 eV lower in r²SCAN+rVV10. Its own record lists doubts.", "r²SCAN+rVV10": 3.41}, {"member": "6 atoms", "note": "Its flat form's atoms differ in height by 1.0 Å, so that form isn't a level layer. A reacted structure lies 10.3 eV lower in r²SCAN+rVV10. Its own record lists doubts.", "r²SCAN+rVV10": 3.1, "PBEsol": 2.89, "rev-vdW-DF2": 2.82}], "agreement": {"margin": 0.04, "all methods": {"on_each_member's_sign": {"agree": 4, "disagree": 0}, "on_each_pair's_order": {"agree": 6, "disagree": 0}}, "rev-vdW-DF2 against r²SCAN+rVV10": {"on_each_member's_sign": {"agree": 4, "disagree": 0}, "on_each_pair's_order": {"agree": 6, "disagree": 0}, "mean_difference": -0.3, "mean_absolute_difference_as_percent_of_the_mean_size": 7.6, "mean_absolute_difference_in_changes_between_members_as_percent_of_their_mean_size": 4.7}, "PBEsol against r²SCAN+rVV10": {"on_each_member's_sign": {"agree": 3, "disagree": 0}, "on_each_pair's_order": {"agree": 3, "disagree": 0}, "mean_difference": -0.143, "mean_absolute_difference_as_percent_of_the_mean_size": 3.7, "mean_absolute_difference_in_changes_between_members_as_percent_of_their_mean_size": 9.7}}}]}